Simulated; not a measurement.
{"series": "Reactions of Nb((CH3)3CN)(N(CH3)2)3 in the gas: abstraction at C–H", "what_changes": "the other molecule", "about": "These values are gathered from the members' own records, and the series may have further members that aren't given here. A pair of members is compared in the methods that have both. The methods disagree on it if two put it in opposite orders, each by more than any stated margin, and it's otherwise too close to tell if one is within that margin. Signs are counted likewise. A percentage is null where the mean size is within the margin. Agreement between methods doesn't show that they're right.", "quantities": [{"quantity": "the reaction's enthalpy at 298 K, in kJ/mol", "methods_and_checks": ["Single points in def2-TZVPD in PySCF, on ωB97X-D3(BJ) structures (or in a few cases ωB97X-V's) that the learned potential OrbMol-v2 proposed, with harmonic thermal terms. Each is one reaction of free molecules in the gas, which was listed by rule, and the pair may react faster in another way. Against measurements on small molecules, ωB97M-V missed three of our five marks. Its reaction enthalpies are off by 7 kJ/mol on average (8%) in 27 cases with no transition metal, which passed, and by 20 (24%) in 14 with one, which missed. Its 16 rates of abstraction are off threefold on average, which passed. Its 12 other rates are off twentyfold, and their changes between like cases by 106%, which missed. The worst are its only two of transition metals: Ti(NMe2)4 with NH3 is ten million times too slow, for no known reason, and Fe(CO)4 with H2, which changes spin, 20,000 times too fast. Its 20 activation energies are off by 7 kJ/mol (42%), which missed. In that order CCSD(T), which lacks that Ti case, is off by 6%, 16%, elevenfold, eightfold and 21%. Four more cases have no calculated rate. Nearly all the rates are of silanes and germanes, and none is of Mo, W, Ru, Rh or Ir, nor of an exchange between centres, a silylation, an addition to an oxo or a transfer of O."], "members": [{"member": "Nb((CH3)3CN)(N(CH3)2)3 + CH3 → Nb((CH3)3CN)(CH3NCH2)(N(CH3)2)2 + CH4", "ωB97M-V": -69.3, "PW6B95-D3(BJ)": -75.9, "PBE0-D3(BJ)": -69.7, "r²SCAN-D4": -67.5}, {"member": "Nb((CH3)3CN)(N(CH3)2)3 + CH3 → Nb(CH3C(CH2)(CH3)N)(N(CH3)2)3 + CH4", "ωB97M-V": -4.6, "PW6B95-D3(BJ)": -9.1, "PBE0-D3(BJ)": -8.9, "r²SCAN-D4": -10.3}, {"member": "Nb((CH3)3CN)(N(CH3)2)3 + H → Nb((CH3)3CN)(CH3NCH2)(N(CH3)2)2 + H2", "ωB97M-V": -61.7, "PW6B95-D3(BJ)": -67.7, "PBE0-D3(BJ)": -58.6, "r²SCAN-D4": -76.3}, {"member": "Nb((CH3)3CN)(N(CH3)2)3 + H → Nb(CH3C(CH2)(CH3)N)(N(CH3)2)3 + H2", "ωB97M-V": 3.0, "PW6B95-D3(BJ)": -0.9, "PBE0-D3(BJ)": 2.2, "r²SCAN-D4": -19.1}, {"member": "Nb((CH3)3CN)(N(CH3)2)3 + OH → Nb((CH3)3CN)(CH3NCH2)(N(CH3)2)2 + H2O", "ωB97M-V": -120.2, "PW6B95-D3(BJ)": -123.1, "PBE0-D3(BJ)": -121.4, "r²SCAN-D4": -125.9}, {"member": "Nb((CH3)3CN)(N(CH3)2)3 + OH → Nb(CH3C(CH2)(CH3)N)(N(CH3)2)3 + H2O", "note": "Its own record has doubts.", "ωB97M-V": -55.5, "PW6B95-D3(BJ)": -56.3, "PBE0-D3(BJ)": -60.7, "r²SCAN-D4": -68.7}], "agreement": {"margin": 4.0, "all methods": {"on_each_member's_sign": {"agree": 5, "disagree": 0, "too_close_to_tell": 1}, "on_each_pair's_order": {"agree": 11, "disagree": 2, "too_close_to_tell": 2}}, "PW6B95-D3(BJ) against ωB97M-V": {"on_each_member's_sign": {"agree": 5, "disagree": 0, "too_close_to_tell": 1}, "on_each_pair's_order": {"agree": 15, "disagree": 0}, "mean_difference": -4.12, "mean_absolute_difference_as_percent_of_the_mean_size": 7.9, "mean_absolute_difference_in_changes_between_members_as_percent_of_their_mean_size": 4.8}, "PBE0-D3(BJ) against ωB97M-V": {"on_each_member's_sign": {"agree": 5, "disagree": 0, "too_close_to_tell": 1}, "on_each_pair's_order": {"agree": 14, "disagree": 0, "too_close_to_tell": 1}, "mean_difference": -1.47, "mean_absolute_difference_as_percent_of_the_mean_size": 4.8, "mean_absolute_difference_in_changes_between_members_as_percent_of_their_mean_size": 6.6}, "r²SCAN-D4 against ωB97M-V": {"on_each_member's_sign": {"agree": 5, "disagree": 0, "too_close_to_tell": 1}, "on_each_pair's_order": {"agree": 12, "disagree": 2, "too_close_to_tell": 1}, "mean_difference": -9.92, "mean_absolute_difference_as_percent_of_the_mean_size": 20.1, "mean_absolute_difference_in_changes_between_members_as_percent_of_their_mean_size": 18.8}}}, {"quantity": "the enthalpy of the fastest path's highest saddle over the free reactants at 298 K, in kJ/mol", "methods_and_checks": ["Single points in def2-TZVPD in PySCF, on ωB97X-D3(BJ) structures (or in a few cases ωB97X-V's) that the learned potential OrbMol-v2 proposed, with harmonic thermal terms. Each is one reaction of free molecules in the gas, which was listed by rule, and the pair may react faster in another way. Against measurements on small molecules, ωB97M-V missed three of our five marks. Its reaction enthalpies are off by 7 kJ/mol on average (8%) in 27 cases with no transition metal, which passed, and by 20 (24%) in 14 with one, which missed. Its 16 rates of abstraction are off threefold on average, which passed. Its 12 other rates are off twentyfold, and their changes between like cases by 106%, which missed. The worst are its only two of transition metals: Ti(NMe2)4 with NH3 is ten million times too slow, for no known reason, and Fe(CO)4 with H2, which changes spin, 20,000 times too fast. Its 20 activation energies are off by 7 kJ/mol (42%), which missed. In that order CCSD(T), which lacks that Ti case, is off by 6%, 16%, elevenfold, eightfold and 21%. Four more cases have no calculated rate. Nearly all the rates are of silanes and germanes, and none is of Mo, W, Ru, Rh or Ir, nor of an exchange between centres, a silylation, an addition to an oxo or a transfer of O."], "members": [{"member": "Nb((CH3)3CN)(N(CH3)2)3 + CH3 → Nb((CH3)3CN)(CH3NCH2)(N(CH3)2)2 + CH4", "ωB97M-V": 33.2, "PW6B95-D3(BJ)": 20.2, "PBE0-D3(BJ)": 16.3, "r²SCAN-D4": 15.5}, {"member": "Nb((CH3)3CN)(N(CH3)2)3 + CH3 → Nb(CH3C(CH2)(CH3)N)(N(CH3)2)3 + CH4", "ωB97M-V": 53.3, "PW6B95-D3(BJ)": 43.8, "PBE0-D3(BJ)": 38.9, "r²SCAN-D4": 39.0}, {"member": "Nb((CH3)3CN)(N(CH3)2)3 + H → Nb((CH3)3CN)(CH3NCH2)(N(CH3)2)2 + H2", "ωB97M-V": 13.9, "PW6B95-D3(BJ)": 3.4, "PBE0-D3(BJ)": -2.2, "r²SCAN-D4": -19.3}, {"member": "Nb((CH3)3CN)(N(CH3)2)3 + H → Nb(CH3C(CH2)(CH3)N)(N(CH3)2)3 + H2", "ωB97M-V": 42.2, "PW6B95-D3(BJ)": 33.8, "PBE0-D3(BJ)": 28.1, "r²SCAN-D4": 9.3}, {"member": "Nb((CH3)3CN)(N(CH3)2)3 + OH → Nb(CH3C(CH2)(CH3)N)(N(CH3)2)3 + H2O", "note": "Its own record has doubts.", "ωB97M-V": -10.6, "PW6B95-D3(BJ)": -18.2, "PBE0-D3(BJ)": -26.0, "r²SCAN-D4": -39.3}], "agreement": {"margin": 4.0, "all methods": {"on_each_member's_sign": {"agree": 4, "disagree": 1}, "on_each_pair's_order": {"agree": 9, "disagree": 1}}, "PW6B95-D3(BJ) against ωB97M-V": {"on_each_member's_sign": {"agree": 4, "disagree": 0, "too_close_to_tell": 1}, "on_each_pair's_order": {"agree": 10, "disagree": 0}, "mean_difference": -9.8, "mean_absolute_difference_as_percent_of_the_mean_size": 32.0, "mean_absolute_difference_in_changes_between_members_as_percent_of_their_mean_size": 8.3}, "PBE0-D3(BJ) against ωB97M-V": {"on_each_member's_sign": {"agree": 4, "disagree": 0, "too_close_to_tell": 1}, "on_each_pair's_order": {"agree": 10, "disagree": 0}, "mean_difference": -15.4, "mean_absolute_difference_as_percent_of_the_mean_size": 50.2, "mean_absolute_difference_in_changes_between_members_as_percent_of_their_mean_size": 4.7}, "r²SCAN-D4 against ωB97M-V": {"on_each_member's_sign": {"agree": 4, "disagree": 1}, "on_each_pair's_order": {"agree": 9, "disagree": 1}, "mean_difference": -25.4, "mean_absolute_difference_as_percent_of_the_mean_size": 82.8, "mean_absolute_difference_in_changes_between_members_as_percent_of_their_mean_size": 34.0}}}]}